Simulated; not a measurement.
{"material": "P-6m2 MoP(10-10) on Pa-3 MgSe₂(100)", "family": "metals on semiconductors and insulators", "design": {"substrate": "MgSe2", "film": "MoP", "fit": 1}, "method": "One abrupt interface between two stoichiometric slabs in vacuum, at 0 K, with the film strained to the substrate. Indices are on the axes of each space group's standard setting. Each crystal was relaxed beforehand in r²SCAN+rVV10 in VASP. The learned potential PET-MAD ranked its faces and endings, and with D3 chose the arrangement, and but for magnetic metals and some other magnets set the film's thinning and inner displacements and each slab's far face, which DFT holds as they are. r²SCAN+rVV10 in our DFT code (PAW, 480 eV, dipole correction) relaxed up to 6 Å on each side of the interface, and the same atoms of each slab alone, for up to three pairs of endings. The values are those of the pair with the highest work of separation less the cost of its two cuts, which is the potential's less what the bare slabs gain in DFT. Band edges are those of the unstrained bulk crystals in HSE06, plus any spin–orbit shift from r²SCAN in VASP, lined up by the atoms' potentials in each slab's middle, and followed to the interface along any field there.", "check_against_measurements": {"summary": "The barriers were compared with published measurements on 249 pairs, whatever face was measured and with a pair's two barriers related by its measured gap, and were 0.45 eV off for electrons and 0.53 for holes (root mean square), with the largest misses on wide gaps. Their differences between two substrates under one metal beat predicting none, though for electrons only narrowly without the gaps of over 5 eV, but those between two metals on one substrate didn't: they were 0.44 eV off against 0.38, though 70% of those measured at 0.2 eV or more had the right sign. The works were compared with those of 62 pairs, mostly from liquid drops on ceramics or glass and then raised by 28% (the median by which the solid metals' calculated surface energies exceed their liquids' measured surface tensions), and were 0.76 J/m² too high on average, most of all on nitrides, SiC and diamond, and their differences were worse than predicting none (1.04 against 0.54 J/m²). The dipole is unchecked. Where two metals' barriers were calculated to differ by 0.65 eV or more, the measured difference was typically a third of that, so a ranking of metals is the calculation's, and may not hold in real contacts. The 25 electron barriers that were calculated at 0.6 eV or less, with 1.5 eV or more for holes, were 0.5 eV too low on average. About a fifth of the library was added after this comparison: most of its magnets, ordered alloys and semimetals, every crystal of over 24 atoms, and those with Pr, Nd or a noble gas. Eleven electron barriers with those metals, seven of them Cr's, were then 0.77 eV off, or 0.43 without Cr on BN, which was 2.2 eV too low. Three more were stopped unfinished.", "properties": {"electron barrier": {"bar": "missed, with an error in a change of substrate of 0.63 eV, against a bar of 0.40 and 1.31 for predicting no change", "least_change_taken_as_resolved": "0.65 eV"}, "hole barrier": {"bar": "missed, with an error in a change of substrate of 0.80 eV, against a bar of 0.40 and 1.71 for predicting no change", "least_change_taken_as_resolved": "0.8 eV"}}, "failed": {"a barrier's change between two metals on one substrate": "an error of 0.44 eV, against a bar of 0.40 and 0.38 for predicting no change", "work of separation": "an error in a change of 1.04 J/m², against a bar of 0.45 and 0.54 for predicting no change"}}, "known_limit": "Against measurements of liquid metals on crystals with a gap, this method's works of separation did worse than predicting no change. They are those of ideal, clean faces, and can be many times the measured ones, above all on diamond, SiC and nitrides.", "warnings": ["Nothing tests how far the two crystals would react in time, or whether this interface could be grown. Other faces, endings or oxygen contents can give very different values."], "substrate": {"formula": "MgSe2", "space_group": "Pa-3", "lattice_lengths_A": [6.441, 6.441, 6.441], "face": "(100)", "cells_in_the_ending": 1, "outer_planes_before_relaxing": "Se₂, Mg₂ at 0.7 Å, Se₂ at 1.4 Å", "on_the_relaxed_bare_face": "each element's outermost atom lies at a depth of 0.0 Å for Se and 0.9 Å for Mg", "hse06_gap_eV": 2.67, "r2scan_rvv10_gap_without_spin_orbit_coupling_eV": 2.09, "spin_orbit_coupling_included": true, "bare_ionisation_energy_eV": 5.95, "bare_electron_affinity_eV": 3.29}, "film": {"formula": "MoP", "space_group": "P-6m2", "lattice_lengths_A": [3.229, 3.229, 3.18], "face": "(10-10)", "cells_in_the_ending": 1, "outer_planes_before_relaxing": "P, Mo at 0.9 Å, P at 2.8 Å", "on_the_relaxed_bare_face": "each element's outermost atom lies at a depth of 0.0 Å for P and 1.0 Å for Mo", "note": "The lattice lengths are the unstrained crystal's, and the bare levels the strained film's.", "bare_work_function_eV": 5.41}, "fit": "4 cells of MoP(10-10) on 1 of MgSe₂(100), with [1-210] along [010], in 41.5 Å² and 76 atoms; the film is strained by +1.3% and −0.3% in the plane and −0.4% along its normal", "values": {"electron_barrier_eV": 1.33, "hole_barrier_eV": 1.33, "work_of_separation_J_per_m2": 0.67, "shortest_distance_across_A": 2.4, "interface_dipole_eV": 0.79}, "standard_errors": {}, "definitions": {"electron_barrier_eV": "The substrate's conduction edge less the Fermi level.", "hole_barrier_eV": "The Fermi level less the substrate's valence edge.", "work_of_separation_J_per_m2": "The energy to part the interface into two relaxed slabs, with the film still strained.", "shortest_distance_across_A": "The shortest distance between an atom of the substrate and one of the film.", "interface_dipole_eV": "How far joining raises the film's levels against the substrate's, from where a common vacuum level puts them."}, "search": ["the learned potential PET-MAD, with D3's dispersion, relaxed 32 placings, and has a work of separation of 1.19 J/m² for this one", "MgSe₂ ends, before relaxing and in one cell of its face, in Se₂, Mg₂ at 0.7 Å, Se₂ at 1.4 Å", "MoP ends, before relaxing and in one cell of its face, in P, Mo at 0.9 Å, P at 2.8 Å"], "other_endings": [], "bonding": "shortest distance across 2.40 Å (P–Se, the film's atom first); contacts within 1.17 times their covalent radii and 0.7 Å of both atoms' shortest: P–Se 4.8 per nm² at 2.40 Å, P–Mg 4.8 per nm² at 2.64 Å", "structure": {"cell_A": [[6.441, 0.0, 0.0], [0.0, 6.441, 0.0], [0.0, 0.0, 44.8]], "symbols": "Se Se Mg Mg Se Se Se Se Mg Mg Se Se Se Se Mg Mg Se Se Se Se Mg Mg Se Se Se Se Mg Mg Se Se Se Se Mg Mg Se Se Mo P Mo P Mo P Mo P Mo P Mo P Mo P Mo P Mo P Mo P Mo P Mo P Mo P Mo P Mo P Mo P Mo P Mo P Mo P Mo P", "substrate_atoms": 36, "positions_from_the_learned_potential_A": [[3.93, 4.03, 6.65], [5.73, 0.81, 6.66], [6.32, 3.25, 7.58], [3.34, 0.03, 7.58], [2.53, 2.61, 7.97], [0.69, 5.83, 7.98], [3.93, 5.73, 10.01], [5.73, 2.51, 10.01], [0.03, 6.42, 10.6], [3.18, 3.2, 10.6], [2.53, 0.69, 11.33], [0.69, 3.91, 11.33], [3.91, 3.91, 13.18], [5.76, 0.69, 13.18], [0.0, 3.22, 13.86], [3.22, 0.0, 13.86], [2.53, 2.53, 14.55], [0.69, 5.76, 14.55], [3.91, 5.76, 16.4], [5.76, 2.53, 16.4], [0.0, 0.0, 17.08], [3.22, 3.22, 17.08], [2.53, 0.69, 17.77], [0.69, 3.91, 17.77], [3.9, 3.9, 19.62], [5.76, 0.68, 19.62], [0.0, 3.22, 20.25], [3.21, 0.0, 20.25], [2.52, 2.54, 21.01], [0.69, 5.76, 21.01], [3.97, 5.69, 22.76], [5.68, 2.47, 22.76], [6.4, 0.03, 23.57], [3.25, 3.25, 23.57], [2.61, 0.68, 24.07], [0.6, 3.9, 24.07], [1.6, 5.18, 38.15], [6.43, 3.57, 37.46], [6.43, 5.18, 35.56], [4.82, 3.56, 34.64], [1.6, 5.17, 32.78], [6.44, 3.56, 31.85], [6.43, 5.17, 30.0], [4.82, 3.57, 29.09], [4.81, 5.18, 27.29], [0.0, 3.57, 26.39], [4.82, 5.18, 38.15], [3.21, 3.57, 37.46], [3.21, 5.18, 35.56], [1.6, 3.56, 34.64], [4.83, 5.17, 32.78], [3.22, 3.56, 31.85], [3.22, 5.18, 30.01], [1.61, 3.56, 29.11], [1.61, 5.17, 27.32], [3.23, 3.56, 26.19], [1.6, 1.96, 38.15], [6.43, 0.35, 37.46], [6.43, 1.96, 35.56], [4.82, 0.34, 34.64], [1.6, 1.95, 32.78], [6.44, 0.34, 31.85], [6.43, 1.96, 30.01], [4.82, 0.34, 29.08], [4.84, 1.96, 27.29], [6.42, 0.34, 26.19], [4.82, 1.96, 38.15], [3.21, 0.35, 37.46], [3.21, 1.96, 35.56], [1.6, 0.34, 34.64], [4.83, 1.95, 32.78], [3.22, 0.34, 31.85], [3.22, 1.95, 30.0], [1.6, 0.34, 29.11], [1.59, 1.95, 27.32], [3.2, 0.35, 26.38]], "relaxed_positions_A": [[3.93, 4.03, 6.65], [5.73, 0.81, 6.66], [6.32, 3.25, 7.58], [3.34, 0.03, 7.58], [2.53, 2.61, 7.97], [0.69, 5.83, 7.98], [3.93, 5.73, 10.01], [5.73, 2.51, 10.01], [0.03, 6.42, 10.6], [3.18, 3.2, 10.6], [2.53, 0.69, 11.33], [0.69, 3.91, 11.33], [3.91, 3.91, 13.18], [5.76, 0.69, 13.18], [0.0, 3.22, 13.86], [3.22, 0.0, 13.86], [2.53, 2.53, 14.55], [0.69, 5.76, 14.55], [3.91, 5.76, 16.4], [5.76, 2.53, 16.4], [0.0, 0.0, 17.08], [3.22, 3.22, 17.08], [2.53, 0.69, 17.77], [0.69, 3.91, 17.77], [3.9, 3.9, 19.61], [5.76, 0.68, 19.61], [0.0, 3.22, 20.28], [3.22, 0.0, 20.28], [2.53, 2.54, 21.02], [0.68, 5.77, 21.02], [3.98, 5.72, 22.78], [5.68, 2.5, 22.78], [6.39, 0.07, 23.61], [3.27, 3.29, 23.61], [2.59, 0.72, 24.08], [0.63, 3.94, 24.08], [1.6, 5.17, 38.26], [6.43, 3.56, 37.57], [6.43, 5.17, 35.67], [4.82, 3.56, 34.75], [1.6, 5.16, 32.89], [6.44, 3.55, 31.97], [6.43, 5.16, 30.11], [4.83, 3.55, 29.17], [4.81, 5.17, 27.36], [0.04, 3.57, 26.37], [4.82, 5.17, 38.26], [3.21, 3.56, 37.57], [3.21, 5.17, 35.67], [1.6, 3.56, 34.75], [4.82, 5.16, 32.89], [3.22, 3.55, 31.97], [3.22, 5.16, 30.11], [1.61, 3.55, 29.21], [1.62, 5.16, 27.4], [3.22, 3.53, 26.24], [1.6, 1.95, 38.26], [6.43, 0.34, 37.57], [6.43, 1.95, 35.67], [4.82, 0.33, 34.75], [1.6, 1.94, 32.89], [6.44, 0.33, 31.97], [6.43, 1.94, 30.11], [4.82, 0.33, 29.17], [4.84, 1.95, 27.36], [6.43, 0.31, 26.24], [4.82, 1.95, 38.26], [3.21, 0.34, 37.57], [3.21, 1.95, 35.67], [1.6, 0.33, 34.75], [4.82, 1.94, 32.89], [3.22, 0.33, 31.97], [3.22, 1.94, 30.11], [1.6, 0.33, 29.21], [1.59, 1.94, 27.4], [3.17, 0.34, 26.37]], "largest_force_eV_per_A": 0.035}, "run_times": ["structure search with the learned potential PET-MAD and D3 (76 atoms): 142 s on 16 vCPUs (AMD EPYC).", "r²SCAN+rVV10 potentials and edges of a bulk crystal in our DFT code (12 atoms): 12 s on 16 vCPUs (Intel Xeon).", "HSE06 band edges of a bulk crystal in our DFT code (12 atoms): 14 s on 16 vCPUs (AMD EPYC).", "r²SCAN+rVV10 relaxation of a slab in our DFT code, 3 runs (36 to 76 atoms): 27 to 426 s each on 16 vCPUs (AMD EPYC, Intel Xeon).", "r²SCAN+rVV10 single point of a slab in our DFT code, 3 runs (36 to 76 atoms): 28 to 382 s each on 16 vCPUs (AMD EPYC, Intel Xeon)."]}